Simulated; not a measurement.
{"formula": "RaSrBiAt", "space_group": "R3m", "property": "band gap", "method": {"name": "HSE06, without phonons or spin–orbit coupling, but for the values that name the coupling", "program": "dft", "known_error": "In our tests on 56 compounds of Tl, Pb or Bi, HSE06 without spin–orbit coupling missed the measured gap by 0.5 eV on average, and was usually too wide."}, "notes": ["The change that spin–orbit coupling makes to the gap is from HSE06 made self-consistent with it.", "The gap with the coupling is the one to compare with measurement.", "In our tests on 16 gaps under 4 eV, HSE06 with the coupling was 0.2 eV narrower than measured on average, and it can be 1 eV narrower in an ionic crystal.", "The remaining notes are on the crystal's structure and ground state.", "Nearly all the compounds of At and Ra from which the hull is built are copies of like elements' compounds, so a missing competing phase is likelier than usual.", "Spin–orbit coupling, left out unless a result names it, is strong in At. In our r²SCAN tests it raised four astatides' formation energies by 0.2 eV per At atom, lowered KAtF₄'s by as much, and narrowed the astatides' gaps by up to 0.9 eV.", "The ground state's two gaps alone don't show whether spin–orbit coupling has inverted the bands."], "caution": "Some of these results are doubtful; see the notes after them.", "values": {"band_gap_eV": 1.19, "gap_type": "direct", "valence_top_at": "Γ", "conduction_bottom_at": "Γ", "least_direct_gap_eV": 1.19, "band_gap_with_spin_orbit_eV": 0.63, "least_direct_gap_with_spin_orbit_eV": 0.63}, "structure": {"cell": {"a": 5.093, "c": 24.869}, "sites": [["Ra", "3a", 0, 0, 0], ["Sr", "3a", 0, 0, 0.4756], ["Bi", "3a", 0, 0, 0.7454], ["At", "3a", 0, 0, 0.2321]], "relaxed_in": "r²SCAN+rVV10", "starting_structure": "a guess, made by putting other elements into another crystal's structure, with its cell estimated from like compounds, by learned potentials and a fit to DFT's volumes"}, "ground_state": {"method": "r²SCAN+rVV10", "program": "dft", "energy_above_hull_meV_per_atom": 18, "band_gap_eV": 1.06, "band_gap_with_spin_orbit_eV": 0.57, "magnetic_order": "none"}, "notes_on_the_results": {"notes": ["In so narrow a gap the coupling may have inverted the bands, which this calculation doesn't check."]}, "run_times": {"this_property": ["HSE06 single point with band energies (4 atoms, 108 k-points, bands at 3 k-points): 44 s on 16 vCPUs (Intel Xeon).", "HSE06+SOC single point (4 atoms, 108 k-points): 40 min on 32 vCPUs (Intel Xeon).", "Together these used 22 vCPU-hours."]}}